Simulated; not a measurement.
{"material": "R-3m RbHoO₂(10-14) on I-42d SiO₂(110)", "family": "junctions of semiconductors and insulators", "design": {"substrate": "SiO2 I-42d", "film": "RbHoO2", "fit": 1}, "method": "One abrupt interface between two stoichiometric slabs in vacuum, at 0 K, with the film strained to the substrate. Indices are on the axes of each space group's standard setting. Each crystal was relaxed beforehand in r²SCAN+rVV10 in VASP. The learned potential PET-MAD ranked its faces and endings, and with D3 chose the arrangement, and but for magnetic metals and some other magnets set the film's thinning and inner displacements and each slab's far face, which DFT holds as they are. r²SCAN+rVV10 in our DFT code (PAW, 480 eV, dipole correction) relaxed up to 6 Å on each side of the interface, and the same atoms of each slab alone, for up to three pairs of endings. The values are those of the pair with the highest work of separation less the cost of its two cuts, which is the potential's less what the bare slabs gain in DFT. That pair's bare substrate is then looked up in a table, made once beforehand, of the slabs that this library's calculations relaxed for the same cut of that face. The lowest in the same cell and on the same k-mesh is taken, unless one on another mesh, or in a smaller cell that tiles this one, is clearly lower. Any with more paired anions is passed over. The table's slab is run as it stands, in this cell and on this k-mesh, and here it's 0.98 J/m² lower than the search's own. So the work of separation, the substrate's bare levels and the dipole are that slab's. The bare film is the search's own, and may not be its lowest. The field that carries the joined cell's band edges to the interface is still fitted with the search's own slab. Band edges are those of the unstrained bulk crystals in HSE06, plus any spin–orbit shift, lined up by the atoms' potentials in each slab's middle, and followed to the interface along any field there. The spin–orbit shifts of RbHoO₂ are from r²SCAN in VASP.", "check_against_measurements": {"summary": "The valence offsets were compared with published measurements on 103 pairs, whatever face was measured, and the conduction offsets on 40, many of them derived from measured gaps. They were 0.91 and 0.93 eV off (root mean square). Half of the valence offsets were within 0.38 eV, but 19 missed by over 1 eV, and the worst by 3.9 eV. Sorted afterwards, those with a face that is said to be made neutral by a partly filled plane, or with a warning of a field, did no better than predicting no change, and those with a gap of over 6 eV were about 1.2 eV off. The work and the dipole are unchecked. About a fifth of the library was added after this comparison: most of its magnets, ordered alloys and semimetals, every crystal of over 24 atoms, and those with Pr, Nd or a noble gas.", "properties": {"valence offset": {"bar": "missed, with a mean error in a change of 0.92 eV, against a bar of 0.35 and 1.76 for predicting no change", "least_change_taken_as_resolved": "0.95 eV"}, "conduction offset": {"bar": "missed, with a mean error in a change of 0.70 eV, against a bar of 0.35 and 1.42 for predicting no change", "least_change_taken_as_resolved": "0.95 eV"}}}, "known_limit": "Where our DFT code holds a lanthanide's 4f shell in the core, it uses pslibrary's PAW files with an added f projector. That projector was set by agreement with VASP, so a repeat in VASP isn't wholly independent. Our DFT code often warns that a k-mesh, which is shifted off Γ, lacks the crystal's symmetry. For 107 bulk crystals with that warning, the HSE06 gaps were within 0.1 eV of VASP's. Its effect on the slabs is untested.", "warnings": ["The 4f electrons of Ho are held in the core, as for a trivalent atom, by pslibrary's PAW files with an added f projector that was set by agreement with VASP.", "Nothing tests how far the two crystals would react in time, or whether this interface could be grown. Other faces, endings or oxygen contents can give very different values."], "caution": "Some of these results are doubtful; see the notes after them.", "substrate": {"formula": "SiO2", "space_group": "I-42d", "lattice_lengths_A": [4.886, 4.886, 7.298], "face": "(110)", "cells_in_the_ending": 1, "outer_planes_before_relaxing": "O, Si at 0.5 Å, O at 1.0 Å, O at 1.7 Å", "on_the_relaxed_bare_face": "each element's outermost atom lies at a depth of 0.0 Å for O and 1.2 Å for Si", "hse06_gap_eV": 7.83, "r2scan_rvv10_gap_without_spin_orbit_coupling_eV": 6.53, "spin_orbit_coupling_included": false, "bare_ionisation_energy_eV": 9.66, "bare_electron_affinity_eV": 1.83}, "film": {"formula": "RbHoO2", "space_group": "R-3m", "lattice_lengths_A": [3.446, 3.446, 19.424], "face": "(10-14)", "cells_in_the_ending": 1, "outer_planes_before_relaxing": "RbHoO, O at 0.5 Å, RbHoO at 2.7 Å", "on_the_relaxed_bare_face": "each element's outermost atom lies at a depth of 0.0 Å for Rb, 0.3 Å for O and 0.6 Å for Ho", "note": "The lattice lengths are the unstrained crystal's, and the bare levels the strained film's.", "hse06_gap_eV": 5.06, "r2scan_rvv10_gap_without_spin_orbit_coupling_eV": 4.07, "spin_orbit_coupling_included": true, "bare_ionisation_energy_eV": 4.4, "bare_electron_affinity_eV": -0.66}, "fit": "2 cells of RbHoO₂(10-14) on 2 of SiO₂(110), with [1-210] along [1-10], in 50.4 Å² and 130 atoms; the film is strained by +0.3% and −4.0% in the plane and +1.8% along its normal", "values": {"valence_offset_eV": 3.7, "conduction_offset_eV": 0.93, "work_of_separation_J_per_m2": 1.22, "shortest_distance_across_A": 1.6, "interface_dipole_eV": -1.57, "alignment": "staggered (type II), with the lower conduction edge in SiO₂ and the higher valence edge in RbHoO₂"}, "standard_errors": {}, "definitions": {"valence_offset_eV": "The film's valence edge less the substrate's.", "conduction_offset_eV": "The film's conduction edge less the substrate's.", "work_of_separation_J_per_m2": "The energy to part the interface into two relaxed slabs, with the film still strained.", "shortest_distance_across_A": "The shortest distance between an atom of the substrate and one of the film.", "interface_dipole_eV": "How far joining raises the film's levels against the substrate's, from where a common vacuum level puts them."}, "search": ["the learned potential PET-MAD, with D3's dispersion, relaxed 32 placings, and has a work of separation of 2.27 J/m² for this one, against its own bare slabs", "SiO₂ ends, before relaxing and in one cell of its face, in O, Si at 0.5 Å, O at 1.0 Å, O at 1.7 Å", "RbHoO₂ ends, before relaxing and in one cell of its face, in RbHoO, O at 0.5 Å, RbHoO at 2.7 Å", "the potential has no spin, and was given Y in place of Ho"], "other_endings": [], "bonding": "shortest distance across 1.60 Å (O–Si, the film's atom first); contacts within 1.17 times their covalent radii and 0.7 Å of both atoms' shortest: O–Si 2.0 per nm² at 1.60 Å, Ho–O 2.0 per nm² at 2.27 Å, Rb–O 9.9 per nm² at 2.92–3.28 Å, Rb–Si 2.0 per nm² at 3.79 Å", "structure": {"cell_A": [[4.75, 5.017, 0.0], [-5.3, 5.017, 0.0], [0.0, 0.0, 53.76]], "symbols": "O Si O O Si O O Si O O Si O O Si O O Si O O Si O O Si O O Si O O Si O O Si O O Si O O Si O O Si O O Si O O Si O O Si O O Si O O Si O O Si O O Si O O Si O O Rb Ho O O Rb Ho O O Rb Ho O O Rb Ho O O Rb Ho O O Rb Ho O O Rb Ho O O Rb Ho O O Rb Ho O O Rb Ho O O Rb Ho O O Rb Ho O O Rb Ho O O Rb Ho O O Rb Ho O O Rb Ho O", "substrate_atoms": 66, "positions_from_the_learned_potential_A": [[0.73, 2.08, 7.04], [1.91, 2.48, 7.9], [2.5, 3.94, 8.18], [-2.57, 6.5, 8.87], [-2.77, 4.99, 9.39], [0.75, 4.74, 9.92], [3.26, 4.74, 10.62], [-5.29, 5.02, 11.14], [0.19, 1.53, 11.63], [0.05, 4.03, 12.38], [-0.14, 2.51, 12.87], [-1.92, 7.26, 13.36], [0.86, 2.24, 14.11], [2.38, 2.51, 14.6], [2.56, 4.03, 15.09], [-2.6, 6.54, 15.84], [-2.79, 5.02, 16.33], [0.73, 4.75, 16.82], [3.24, 4.75, 17.56], [-5.3, 5.02, 18.05], [0.19, 1.53, 18.54], [0.05, 4.03, 19.29], [-0.14, 2.51, 19.78], [-1.91, 7.14, 20.24], [0.9, 2.27, 21.03], [-2.86, 7.5, 21.48], [2.88, 4.0, 21.89], [-2.55, 6.57, 22.79], [-2.75, 5.08, 23.4], [0.88, 4.34, 23.38], [3.39, 4.89, 24.36], [-0.15, 0.73, 25.05], [-0.24, 2.35, 24.79], [0.45, 7.1, 7.04], [1.63, 7.49, 7.9], [-2.53, 3.94, 8.18], [2.46, 6.5, 8.87], [2.25, 4.99, 9.39], [-4.27, 4.74, 9.92], [-1.76, 4.74, 10.62], [-0.26, 5.02, 11.14], [-0.09, 6.55, 11.63], [-0.22, 9.05, 12.38], [-0.41, 7.53, 12.87], [-1.65, 2.24, 13.36], [0.59, 7.26, 14.11], [-2.65, 2.51, 14.6], [-2.46, 4.03, 15.09], [2.43, 6.54, 15.84], [2.24, 5.02, 16.33], [-4.3, 4.75, 16.82], [-1.79, 4.75, 17.56], [-0.27, 5.02, 18.05], [-0.09, 6.54, 18.54], [-0.22, 9.05, 19.29], [-0.41, 7.53, 19.78], [-1.64, 2.35, 20.37], [0.56, 7.23, 21.03], [2.03, 7.56, 21.55], [-2.77, 4.02, 22.19], [2.33, 6.5, 22.73], [2.36, 4.94, 23.1], [-4.07, 5.13, 24.36], [-1.53, 4.67, 24.41], [-0.04, 3.99, 24.66], [0.58, 4.66, 25.93], [-3.18, 5.27, 46.34], [4.07, 5.56, 46.72], [1.38, 8.1, 46.02], [-1.06, 3.27, 45.87], [1.45, 8.03, 43.85], [-3.74, 5.81, 43.62], [-1.02, 3.23, 43.57], [3.57, 6.02, 43.22], [-1.07, 3.29, 41.24], [0.92, 8.53, 40.94], [3.56, 6.02, 40.94], [1.07, 1.23, 40.63], [3.59, 6.02, 38.65], [-1.56, 3.74, 38.35], [1.09, 1.23, 38.35], [0.42, 8.98, 38.05], [1.11, 1.22, 36.06], [3.09, 6.47, 35.76], [0.44, 8.98, 35.76], [-2.05, 4.19, 35.46], [0.47, 8.97, 33.47], [0.62, 1.68, 33.17], [-2.03, 4.18, 33.17], [2.6, 6.92, 32.87], [-2.07, 4.19, 30.92], [-0.05, 9.37, 30.25], [2.53, 6.98, 30.48], [0.06, 2.16, 30.09], [2.52, 7.07, 28.16], [-0.89, 7.36, 25.82], [2.02, 4.9, 27.75], [-0.2, 0.4, 26.62], [-0.8, 7.78, 46.34], [1.69, 3.05, 46.72], [-0.99, 5.59, 46.02], [1.32, 5.78, 45.87], [-0.92, 5.52, 43.85], [-1.36, 8.32, 43.62], [1.36, 5.74, 43.57], [1.2, 3.51, 43.22], [1.31, 5.8, 41.24], [-1.46, 6.02, 40.94], [1.19, 3.51, 40.94], [3.44, 3.74, 40.63], [1.21, 3.51, 38.65], [0.82, 6.25, 38.35], [3.47, 3.74, 38.35], [-1.96, 6.47, 38.05], [3.49, 3.73, 36.06], [0.72, 3.96, 35.76], [-1.93, 6.47, 35.76], [0.32, 6.7, 35.46], [-1.91, 6.47, 33.47], [3.0, 4.18, 33.17], [0.35, 6.69, 33.17], [0.22, 4.41, 32.87], [0.33, 6.72, 30.93], [-2.38, 6.94, 30.21], [0.17, 4.49, 30.59], [2.4, 4.76, 30.02], [-0.05, 4.57, 28.44], [-2.61, 4.76, 27.24], [-0.01, 2.45, 27.92], [2.18, 2.67, 27.6]], "relaxed_positions_A": [[0.73, 2.08, 7.04], [1.91, 2.48, 7.9], [2.5, 3.94, 8.18], [-2.57, 6.5, 8.87], [-2.77, 4.99, 9.39], [0.75, 4.74, 9.92], [3.26, 4.74, 10.62], [-5.29, 5.02, 11.14], [0.19, 1.53, 11.63], [0.05, 4.03, 12.38], [-0.14, 2.51, 12.87], [-1.92, 7.26, 13.36], [0.86, 2.24, 14.11], [2.38, 2.51, 14.6], [2.56, 4.03, 15.09], [-2.6, 6.54, 15.84], [-2.79, 5.02, 16.33], [0.73, 4.75, 16.82], [3.24, 4.75, 17.56], [-5.3, 5.02, 18.05], [0.19, 1.53, 18.54], [0.05, 4.03, 19.29], [-0.14, 2.51, 19.78], [-1.92, 7.14, 20.19], [0.92, 2.27, 21.0], [-2.84, 7.51, 21.46], [2.92, 4.01, 21.84], [-2.49, 6.56, 22.74], [-2.68, 5.09, 23.41], [0.98, 4.19, 23.36], [3.49, 4.9, 24.3], [-0.08, 0.73, 25.07], [-0.2, 2.38, 24.94], [0.45, 7.1, 7.04], [1.63, 7.49, 7.9], [-2.53, 3.94, 8.18], [2.46, 6.5, 8.87], [2.25, 4.99, 9.39], [-4.27, 4.74, 9.92], [-1.76, 4.74, 10.62], [-0.26, 5.02, 11.14], [-0.09, 6.55, 11.63], [-0.22, 9.05, 12.38], [-0.41, 7.53, 12.87], [-1.65, 2.24, 13.36], [0.59, 7.26, 14.11], [-2.65, 2.51, 14.6], [-2.46, 4.03, 15.09], [2.43, 6.54, 15.84], [2.24, 5.02, 16.33], [-4.3, 4.75, 16.82], [-1.79, 4.75, 17.56], [-0.27, 5.02, 18.05], [-0.09, 6.54, 18.54], [-0.22, 9.05, 19.29], [-0.41, 7.53, 19.78], [-1.63, 2.35, 20.38], [0.56, 7.24, 21.02], [2.03, 7.55, 21.57], [-2.76, 4.02, 22.2], [2.3, 6.48, 22.73], [2.41, 4.91, 23.09], [-3.99, 5.18, 24.37], [-1.45, 4.67, 24.37], [0.04, 4.01, 24.69], [0.7, 4.87, 25.82], [-3.31, 5.2, 46.2], [3.93, 5.49, 46.58], [1.25, 8.02, 45.88], [-1.2, 3.19, 45.73], [1.31, 7.95, 43.71], [-3.88, 5.73, 43.48], [-1.15, 3.15, 43.43], [3.44, 5.95, 43.08], [-1.2, 3.21, 41.1], [0.78, 8.46, 40.8], [3.43, 5.95, 40.8], [0.93, 1.16, 40.5], [3.45, 5.94, 38.51], [-1.7, 3.66, 38.21], [0.95, 1.15, 38.21], [0.28, 8.91, 37.91], [0.98, 1.15, 35.92], [2.96, 6.4, 35.62], [0.31, 8.9, 35.62], [-2.19, 4.11, 35.32], [0.33, 8.9, 33.33], [0.48, 1.6, 33.03], [-2.17, 4.11, 33.03], [2.46, 6.84, 32.73], [-2.18, 4.1, 30.77], [-0.17, 9.29, 30.28], [2.41, 6.89, 30.41], [-0.03, 2.05, 30.09], [2.48, 6.94, 28.12], [-0.84, 7.35, 25.99], [1.93, 4.78, 27.74], [-0.15, 0.3, 26.61], [-0.94, 7.71, 46.2], [1.55, 2.98, 46.58], [-1.13, 5.51, 45.88], [1.18, 5.7, 45.73], [-1.06, 5.45, 43.71], [-1.5, 8.24, 43.48], [1.22, 5.66, 43.43], [1.06, 3.44, 43.08], [1.17, 5.72, 41.1], [-1.6, 5.95, 40.8], [1.05, 3.44, 40.8], [3.31, 3.67, 40.5], [1.07, 3.44, 38.51], [0.68, 6.17, 38.21], [3.33, 3.66, 38.21], [-2.09, 6.4, 37.91], [3.35, 3.66, 35.92], [0.58, 3.89, 35.62], [-2.07, 6.39, 35.62], [0.18, 6.62, 35.32], [-2.05, 6.39, 33.33], [2.86, 4.11, 33.03], [0.21, 6.61, 33.03], [0.09, 4.33, 32.73], [0.22, 6.61, 30.8], [-2.47, 6.87, 30.18], [0.05, 4.4, 30.5], [2.27, 4.66, 29.98], [-0.12, 4.37, 28.31], [-2.64, 4.61, 27.3], [-0.06, 2.26, 27.96], [2.1, 2.59, 27.54]], "largest_force_eV_per_A": 0.071}, "notes_on_the_results": {"warnings": ["In the slab of RbHoO₂, the elements' potentials have shifted from the bulk's by amounts that differ by 0.39 eV, and their mean places its edges.", "The joined cell has rearranged, moving an atom of O in SiO₂ by 1.9 Å and an atom of Rb in RbHoO₂ by 2.0 Å, and another search could end elsewhere.", "The crystals have begun to react or mix, and the values include that. These atoms have lost at least half of their shortest bonds to their own crystal, and are bonded to the other: 1 Rb of RbHoO₂ (from O to O).", "Alone, the slab of SiO₂ has rearranged, moving an atom of O by 2.7 Å. Its bare levels are that slab's, and the work is measured against it.", "The method joins the film to the table's slab again only where under 0.5 J/m² of work is left, so this joined cell is the search's own, and may not be the lowest. A lower one would have a higher work, and could have another line-up and dipole.", "The comparison with measurements had each search's own bare slabs and joined cell, so it doesn't test a work that is found this way."]}, "run_times": ["structure search with the learned potential PET-MAD and D3 (130 atoms): 362 s on 16 vCPUs (AMD EPYC).", "r²SCAN+rVV10 potentials and edges of a bulk crystal in our DFT code, 2 runs (4 to 6 atoms): 5 to 6 s each on 16 vCPUs (AMD EPYC).", "HSE06 band edges of a bulk crystal in our DFT code (6 atoms): 8 s on 16 vCPUs (AMD EPYC).", "HSE06 band edges of a bulk crystal in our DFT code (4 atoms): 18 s on 16 vCPUs (AMD EPYC).", "r²SCAN+rVV10 relaxation of a slab in our DFT code, 3 runs (64 to 130 atoms): 41 to 199 s each on 16 vCPUs (AMD EPYC, Intel Xeon).", "r²SCAN+rVV10 single point of a slab in our DFT code, 3 runs (64 to 130 atoms): 24 to 151 s each on 16 vCPUs (AMD EPYC).", "r²SCAN+rVV10 single point of the table's slab in our DFT code (66 atoms): 62 s on 16 vCPUs (Intel Xeon).", "HSE06 band edges of SiO₂, at listed points and over the zone, in our DFT code (6 atoms): 9 s on 16 vCPUs (AMD EPYC).", "HSE06 band edges of RbHoO₂, at listed points and over the zone, in our DFT code (4 atoms): 12 s on 16 vCPUs (Intel Xeon)."]}